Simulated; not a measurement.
{"material": "I-42m Cu₂CdGeTe₄(110) on R-3m KErTe₂(10-11)", "family": "junctions of semiconductors and insulators", "design": {"substrate": "KErTe2", "film": "Cu2CdGeTe4", "fit": 1}, "method": "One abrupt interface between two stoichiometric slabs in vacuum, at 0 K, with the film strained to the substrate. Indices are on the axes of each space group's standard setting. Each crystal was relaxed beforehand in r²SCAN+rVV10 in VASP. The learned potential PET-MAD ranked its faces and endings, and with D3 chose the arrangement, and but for magnetic metals and some other magnets set the film's thinning and inner displacements and each slab's far face, which DFT holds as they are. r²SCAN+rVV10 in our DFT code (PAW, 480 eV, dipole correction) relaxed up to 6 Å on each side of the interface, and the same atoms of each slab alone, for up to three pairs of endings. The values are those of the pair with the highest work of separation less the cost of its two cuts, which is the potential's less what the bare slabs gain in DFT. Band edges are those of the unstrained bulk crystals in HSE06, plus any spin–orbit shift from r²SCAN in VASP, lined up by the atoms' potentials in each slab's middle, and followed to the interface along any field there.", "check_against_measurements": {"summary": "The valence offsets were compared with published measurements on 103 pairs, whatever face was measured, and the conduction offsets on 40, many of them derived from measured gaps. They were 0.91 and 0.93 eV off (root mean square). Half of the valence offsets were within 0.38 eV, but 19 missed by over 1 eV, and the worst by 3.9 eV. Sorted afterwards, those with a face that is said to be made neutral by a partly filled plane, or with a warning of a field, did no better than predicting no change, and those with a gap of over 6 eV were about 1.2 eV off. The work and the dipole are unchecked. About a fifth of the library was added after this comparison: most of its magnets, ordered alloys and semimetals, every crystal of over 24 atoms, and those with Pr, Nd or a noble gas.", "properties": {"valence offset": {"bar": "missed, with a mean error in a change of 0.92 eV, against a bar of 0.35 and 1.76 for predicting no change", "least_change_taken_as_resolved": "0.95 eV"}, "conduction offset": {"bar": "missed, with a mean error in a change of 0.70 eV, against a bar of 0.35 and 1.42 for predicting no change", "least_change_taken_as_resolved": "0.95 eV"}}}, "known_limit": "Where our DFT code holds a lanthanide's 4f shell in the core, it uses pslibrary's PAW files with an added f projector. That projector was set by agreement with VASP, so a repeat in VASP isn't wholly independent. Our DFT code often warns that a k-mesh, which is shifted off Γ, lacks the crystal's symmetry. For 107 bulk crystals with that warning, the HSE06 gaps were within 0.1 eV of VASP's. Its effect on the slabs is untested.", "warnings": ["Spin–orbit coupling may close or invert Cu₂CdGeTe₄'s gap, which these edges don't allow for, so they may be out by a few tenths of an eV.", "The 4f electrons of Er are held in the core, as for a trivalent atom, by pslibrary's PAW files with an added f projector that was set by agreement with VASP.", "Nothing tests how far the two crystals would react in time, or whether this interface could be grown. Other faces, endings or oxygen contents can give very different values."], "caution": "Some of these results are doubtful; see the notes after them.", "substrate": {"formula": "KErTe2", "space_group": "R-3m", "lattice_lengths_A": [4.428, 4.428, 24.321], "face": "(10-11)", "cells_in_the_ending": 2, "outer_planes_before_relaxing": "K, Te₂ at 0.9 Å, Er₂ at 1.9 Å, Te₂ at 2.9 Å", "on_the_relaxed_bare_face": "each element's outermost atom lies at a depth of 0.0 Å for K, 0.8 Å for Te and 2.1 Å for Er", "hse06_gap_eV": 1.65, "r2scan_rvv10_gap_without_spin_orbit_coupling_eV": 1.6, "spin_orbit_coupling_included": true, "bare_ionisation_energy_eV": 4.2, "bare_electron_affinity_eV": 2.55}, "film": {"formula": "Cu2CdGeTe4", "space_group": "I-42m", "lattice_lengths_A": [6.153, 6.153, 11.938], "face": "(110)", "cells_in_the_ending": 1, "outer_planes_before_relaxing": "CuTe, CdGeTe₂ at 2.2 Å (the cut goes through a plane of Cu₂Te₂, and leaves it partly filled, with CuTe)", "on_the_relaxed_bare_face": "each element's outermost atom lies at a depth of 0.0 Å for Te, 0.8 Å for Cu, 2.2 Å for Ge and 3.0 Å for Cd", "note": "The lattice lengths are the unstrained crystal's, and the bare levels the strained film's.", "hse06_gap_eV": 0.53, "r2scan_rvv10_gap_without_spin_orbit_coupling_eV": 0.16, "spin_orbit_coupling_included": true, "bare_ionisation_energy_eV": 5.24, "bare_electron_affinity_eV": 4.71}, "fit": "3 cells of Cu₂CdGeTe₄(110) on 4 of KErTe₂(10-11), with [1-10] along [01-1-1], in 145.4 Å² and 224 atoms; the film is strained by −1.9% and −4.9% in the plane and +3.3% along its normal", "values": {"valence_offset_eV": 0.23, "conduction_offset_eV": -0.89, "work_of_separation_J_per_m2": 0.6, "shortest_distance_across_A": 2.49, "interface_dipole_eV": 1.27, "alignment": "straddling (type I), with the lower conduction edge in Cu₂CdGeTe₄ and the higher valence edge in Cu₂CdGeTe₄"}, "standard_errors": {}, "definitions": {"valence_offset_eV": "The film's valence edge less the substrate's.", "conduction_offset_eV": "The film's conduction edge less the substrate's.", "work_of_separation_J_per_m2": "The energy to part the interface into two relaxed slabs, with the film still strained.", "shortest_distance_across_A": "The shortest distance between an atom of the substrate and one of the film.", "interface_dipole_eV": "How far joining raises the film's levels against the substrate's, from where a common vacuum level puts them."}, "search": ["the learned potential PET-MAD, with D3's dispersion, relaxed 32 placings, and has a work of separation of 0.61 J/m² for this one", "KErTe₂(10-11) is made neutral by a partly filled outer plane, and ends, before relaxing and in 2 cells of its face, in K, Te₂ at 0.9 Å, Er₂ at 1.9 Å, Te₂ at 2.9 Å", "Cu₂CdGeTe₄ ends, before relaxing and in one cell of its face, in CuTe, CdGeTe₂ at 2.2 Å (the cut goes through a plane of Cu₂Te₂, and leaves it partly filled, with CuTe)", "the potential has no spin, and was given Y in place of Er"], "other_endings": [], "bonding": "shortest distance across 2.49 Å (Cu–Te, the film's atom first); contacts within 1.17 times their covalent radii and 0.7 Å of both atoms' shortest: Cu–Te 2.8 per nm² at 2.49–2.54 Å, Cd–Te 0.7 per nm² at 2.86 Å, Te–Er 1.4 per nm² at 3.15–3.17 Å, Te–K 4.1 per nm² at 3.27–3.87 Å, Cd–K 0.7 per nm² at 3.71 Å", "structure": {"cell_A": [[-2.214, 8.207, 0.0], [-15.5, -8.207, 0.0], [0.0, 0.0, 60.48]], "symbols": "K Te Te Er Er Te Te K K Te Te Er Er Te Te K K Te Te Er Er Te Te K K Te Te Er Er Te Te K K Te Te Er Er Te Te K K Te Te Er Er Te Te K K Te Te Er Er Te Te K K Te Te Er Er Te Te K K Te Te Er Er Te Te K K Te Te Er Er Te Te K Cu Te Cd Ge Te Te Te Cu Cu Te Cd Ge Te Te Te Cu Cu Te Cd Ge Te Te Te Cu Cu Te Cd Ge Te Te Te Cu Cu Te Cd Ge Te Te Te Cu Cu Te Cd Ge Te Te Te Cu Cu Te Cd Ge Te Te Te Cu Cu Te Cd Ge Te Te Te Cu Cu Te Cd Ge Te Te Te Cu Cu Te Cd Ge Te Te Te Cu Cu Te Cd Ge Te Te Te Cu Cu Te Cd Ge Te Te Te Cu Cu Te Cd Ge Te Te Te Cu Cu Te Cd Ge Te Te Te Cu Cu Te Cd Ge Te Te Te Cu Cu Te Cd Ge Te Te Te Cu Cu Te Cd Ge Te Te Te Cu Cu Te Cd Ge Te Te Te Cu", "substrate_atoms": 80, "positions_from_the_learned_potential_A": [[-4.46, 5.38, 6.86], [-2.22, 7.79, 7.65], [-4.41, -0.33, 7.6], [-6.66, 1.12, 8.92], [-2.19, 1.16, 8.95], [-4.44, 3.22, 9.69], [-8.84, 3.17, 9.73], [-2.17, 5.73, 10.54], [-6.69, 5.75, 10.52], [-6.64, 0.02, 11.69], [-2.22, 0.02, 11.69], [-4.43, 2.01, 12.59], [-8.86, 2.01, 12.59], [-2.21, 3.89, 13.59], [-6.64, 3.89, 13.59], [-6.64, -1.79, 14.49], [-4.43, 6.42, 14.49], [-4.43, 0.73, 15.38], [-8.86, 0.73, 15.38], [-2.21, 2.61, 16.38], [-6.64, 2.61, 16.38], [-8.86, 4.49, 17.38], [-4.43, 4.49, 17.38], [-4.43, -1.19, 18.27], [-2.21, 7.01, 18.27], [-2.21, 1.33, 19.17], [-6.64, 1.33, 19.17], [-8.86, 3.22, 20.17], [-4.41, 3.21, 20.15], [-6.58, 5.19, 21.11], [-2.26, 5.11, 21.12], [-2.1, -0.47, 22.35], [-6.64, -0.63, 21.94], [-8.76, 1.88, 22.96], [-4.48, 1.9, 22.84], [-6.68, 3.87, 23.78], [-2.41, 3.9, 24.0], [-4.7, 3.58, 26.14], [-6.55, -2.47, 24.77], [-6.51, 0.68, 25.62], [-11.11, -2.83, 6.86], [-8.86, -0.42, 7.65], [-13.27, -0.33, 7.6], [-15.52, 1.12, 8.92], [-11.04, 1.16, 8.95], [-11.08, -4.99, 9.69], [-15.49, -5.03, 9.73], [-8.82, -2.47, 10.54], [-13.33, -2.46, 10.52], [-15.49, 0.02, 11.69], [-11.08, 0.02, 11.69], [-13.29, 2.01, 12.59], [-15.5, -6.19, 12.59], [-8.86, -4.32, 13.59], [-13.29, -4.32, 13.59], [-15.5, -1.79, 14.49], [-11.07, -1.79, 14.49], [-13.29, 0.73, 15.38], [-15.5, -7.47, 15.38], [-11.07, 2.61, 16.38], [-13.29, -5.6, 16.38], [-15.5, -3.72, 17.38], [-11.07, -3.72, 17.38], [-13.29, -1.19, 18.27], [-8.86, -1.19, 18.27], [-11.07, 1.33, 19.17], [-13.29, -6.88, 19.17], [-15.52, -4.97, 20.25], [-11.07, -4.99, 20.23], [-13.28, -3.0, 21.21], [-8.86, -3.14, 21.21], [-11.05, -0.54, 22.21], [-15.59, -0.49, 22.18], [-15.49, -5.93, 23.21], [-13.3, 1.93, 23.1], [-13.07, -4.22, 23.98], [-8.77, -4.43, 24.09], [-10.82, -2.43, 24.99], [-2.05, 6.7, 24.7], [-15.81, 0.32, 26.96], [-13.95, -0.37, 52.8], [-4.74, 3.65, 53.62], [-16.3, -3.68, 50.57], [-10.2, -2.47, 51.39], [-1.24, 1.83, 51.11], [-2.66, 6.24, 51.56], [-4.38, 3.39, 49.18], [-12.22, -5.21, 49.14], [-13.62, -1.06, 48.93], [-14.19, -3.51, 48.81], [-10.2, -2.47, 46.75], [-15.74, -3.85, 46.76], [-2.34, 5.88, 46.76], [-1.3, 2.01, 46.75], [-14.26, -3.5, 44.64], [-13.51, -1.1, 44.5], [-12.4, -5.2, 44.51], [-4.29, 3.35, 44.37], [-15.73, -3.84, 42.26], [-10.21, -2.48, 42.26], [-1.23, 1.78, 42.26], [-2.41, 6.11, 42.26], [-4.3, 3.34, 40.15], [-12.4, -5.2, 40.01], [-13.51, -1.09, 40.02], [-14.26, -3.49, 39.88], [-10.2, -2.47, 37.76], [-15.74, -3.85, 37.77], [-2.34, 5.88, 37.77], [-1.3, 2.01, 37.76], [-14.26, -3.5, 35.66], [-13.51, -1.1, 35.51], [-12.4, -5.2, 35.52], [-4.29, 3.35, 35.38], [-15.73, -3.84, 33.27], [-10.21, -2.48, 33.27], [-1.23, 1.78, 33.27], [-2.41, 6.11, 33.27], [-4.21, 3.34, 31.17], [-12.42, -5.14, 31.01], [-13.4, -1.05, 30.94], [-14.29, -3.44, 30.9], [-0.13, 0.12, 29.96], [-15.81, -3.97, 28.81], [-2.37, 5.85, 28.64], [-1.53, 1.96, 28.38], [-14.5, -3.34, 26.6], [-3.78, 5.94, 26.39], [-7.31, -3.1, 52.8], [-15.81, 0.92, 53.62], [-11.87, 1.79, 50.57], [-5.77, 3.0, 51.39], [-12.31, -0.9, 51.11], [-11.51, -4.7, 51.56], [-15.45, 0.65, 49.18], [-7.79, 0.26, 49.14], [-9.19, 4.41, 48.93], [-9.76, 1.96, 48.81], [-5.77, 3.0, 46.75], [-11.31, 1.62, 46.76], [-11.19, -5.06, 46.76], [-12.38, -0.73, 46.75], [-9.84, 1.98, 44.64], [-9.08, 4.37, 44.5], [-7.97, 0.27, 44.51], [-15.36, 0.61, 44.37], [-11.3, 1.64, 42.26], [-5.78, 2.99, 42.26], [-12.3, -0.96, 42.26], [-11.27, -4.83, 42.26], [-15.37, 0.61, 40.15], [-7.97, 0.27, 40.01], [-9.08, 4.38, 40.02], [-9.83, 1.98, 39.88], [-5.77, 3.0, 37.76], [-11.31, 1.62, 37.77], [-11.19, -5.06, 37.77], [-12.38, -0.73, 37.76], [-9.84, 1.98, 35.66], [-9.08, 4.37, 35.51], [-7.97, 0.27, 35.52], [-15.36, 0.61, 35.38], [-11.3, 1.64, 33.27], [-5.78, 2.99, 33.27], [-12.3, -0.96, 33.27], [-11.27, -4.83, 33.27], [-15.38, 0.62, 31.17], [-8.01, 0.29, 31.05], [-9.09, 4.34, 31.05], [-9.89, 1.96, 30.86], [-10.83, -2.59, 29.44], [-11.31, 1.65, 28.68], [-11.38, -5.22, 28.64], [-12.56, -0.63, 28.55], [-10.02, 1.86, 26.41], [-12.01, -3.44, 26.94], [-2.88, 2.37, 52.8], [-9.17, -1.82, 53.62], [-5.23, -0.95, 50.57], [-16.84, 0.26, 51.39], [-7.88, 4.57, 51.11], [-7.09, 0.77, 51.56], [-8.81, -2.08, 49.18], [-3.36, 5.74, 49.14], [-2.55, 1.68, 48.93], [-3.12, -0.78, 48.81], [-16.84, 0.27, 46.75], [-4.67, -1.12, 46.76], [-6.77, 0.41, 46.76], [-7.95, 4.74, 46.75], [-3.19, -0.76, 44.64], [-2.44, 1.64, 44.5], [-3.54, 5.75, 44.51], [-8.72, -2.12, 44.37], [-4.66, -1.1, 42.26], [-16.85, 0.25, 42.26], [-7.87, 4.51, 42.26], [-6.84, 0.64, 42.26], [-8.73, -2.13, 40.15], [-3.55, 5.74, 40.01], [-2.44, 1.64, 40.02], [-3.19, -0.76, 39.88], [-16.84, 0.27, 37.76], [-4.67, -1.12, 37.77], [-6.77, 0.41, 37.77], [-7.95, 4.74, 37.76], [-3.19, -0.76, 35.66], [-2.44, 1.64, 35.51], [-3.54, 5.75, 35.52], [-8.72, -2.12, 35.38], [-4.66, -1.1, 33.27], [-16.85, 0.25, 33.27], [-7.87, 4.51, 33.27], [-6.84, 0.64, 33.27], [-8.74, -2.14, 31.16], [-3.47, 5.79, 30.96], [-2.31, 1.6, 30.88], [-3.23, -0.79, 30.92], [-5.66, 2.97, 28.77], [-4.69, -1.1, 28.76], [-6.81, 0.39, 28.85], [-7.91, 4.7, 28.84], [-3.27, -0.44, 26.75], [-8.98, 4.1, 26.64]], "relaxed_positions_A": [[-4.46, 5.38, 6.86], [-2.22, 7.79, 7.65], [-4.41, -0.33, 7.6], [-6.66, 1.12, 8.92], [-2.19, 1.16, 8.95], [-4.44, 3.22, 9.69], [-8.84, 3.17, 9.73], [-2.17, 5.73, 10.54], [-6.69, 5.75, 10.52], [-6.64, 0.02, 11.69], [-2.22, 0.02, 11.69], [-4.43, 2.01, 12.59], [-8.86, 2.01, 12.59], [-2.21, 3.89, 13.59], [-6.64, 3.89, 13.59], [-6.64, -1.79, 14.49], [-4.43, 6.42, 14.49], [-4.43, 0.73, 15.38], [-8.86, 0.73, 15.38], [-2.21, 2.61, 16.38], [-6.64, 2.61, 16.38], [-8.86, 4.49, 17.38], [-4.43, 4.49, 17.38], [-4.43, -1.19, 18.27], [-2.21, 7.01, 18.27], [-2.21, 1.33, 19.17], [-6.64, 1.33, 19.17], [-8.86, 3.21, 20.13], [-4.41, 3.2, 20.1], [-6.58, 5.15, 21.09], [-2.26, 5.07, 21.07], [-2.1, -0.49, 22.35], [-6.65, -0.66, 21.92], [-8.76, 1.87, 22.92], [-4.49, 1.89, 22.77], [-6.68, 3.81, 23.7], [-2.44, 3.88, 23.9], [-4.71, 3.51, 26.07], [-6.5, -2.54, 24.73], [-6.58, 0.62, 25.59], [-11.11, -2.83, 6.86], [-8.86, -0.42, 7.65], [-13.27, -0.33, 7.6], [-15.52, 1.12, 8.92], [-11.04, 1.16, 8.95], [-11.08, -4.99, 9.69], [-15.49, -5.03, 9.73], [-8.82, -2.47, 10.54], [-13.33, -2.46, 10.52], [-15.49, 0.02, 11.69], [-11.08, 0.02, 11.69], [-13.29, 2.01, 12.59], [-15.5, -6.19, 12.59], [-8.86, -4.32, 13.59], [-13.29, -4.32, 13.59], [-15.5, -1.79, 14.49], [-11.07, -1.79, 14.49], [-13.29, 0.73, 15.38], [-15.5, -7.47, 15.38], [-11.07, 2.61, 16.38], [-13.29, -5.6, 16.38], [-15.5, -3.72, 17.38], [-11.07, -3.72, 17.38], [-13.29, -1.19, 18.27], [-8.86, -1.19, 18.27], [-11.07, 1.33, 19.17], [-13.29, -6.88, 19.17], [-15.52, -4.98, 20.22], [-11.07, -5.01, 20.19], [-13.27, -3.04, 21.19], [-8.85, -3.18, 21.18], [-11.06, -0.56, 22.21], [-15.61, -0.5, 22.18], [-15.48, -5.9, 23.21], [-13.3, 1.94, 23.08], [-13.04, -4.22, 23.92], [-8.74, -4.43, 24.02], [-10.79, -2.49, 24.98], [-2.05, 6.62, 24.69], [-15.8, 0.36, 26.84], [-13.98, -0.36, 52.79], [-4.76, 3.66, 53.6], [-16.32, -3.68, 50.56], [-10.23, -2.47, 51.37], [-1.26, 1.84, 51.09], [-2.68, 6.24, 51.54], [-4.4, 3.39, 49.16], [-12.25, -5.2, 49.13], [-13.64, -1.06, 48.91], [-14.22, -3.51, 48.79], [-10.22, -2.46, 46.74], [-15.77, -3.85, 46.74], [-2.36, 5.89, 46.74], [-1.33, 2.01, 46.74], [-14.29, -3.49, 44.63], [-13.54, -1.09, 44.49], [-12.43, -5.19, 44.49], [-4.32, 3.35, 44.35], [-15.76, -3.83, 42.24], [-10.23, -2.48, 42.25], [-1.26, 1.78, 42.24], [-2.44, 6.11, 42.24], [-4.33, 3.35, 40.13], [-12.43, -5.2, 39.99], [-13.53, -1.09, 40.0], [-14.28, -3.49, 39.86], [-10.22, -2.46, 37.75], [-15.77, -3.85, 37.75], [-2.36, 5.89, 37.75], [-1.33, 2.01, 37.75], [-14.29, -3.49, 35.64], [-13.54, -1.09, 35.5], [-12.43, -5.19, 35.5], [-4.32, 3.35, 35.37], [-15.76, -3.83, 33.25], [-10.23, -2.48, 33.26], [-1.26, 1.78, 33.25], [-2.44, 6.11, 33.25], [-4.22, 3.33, 31.14], [-12.45, -5.16, 31.0], [-13.44, -1.07, 30.92], [-14.3, -3.45, 30.89], [-0.14, 0.1, 29.92], [-15.8, -3.96, 28.77], [-2.39, 5.83, 28.61], [-1.52, 1.96, 28.37], [-14.44, -3.29, 26.58], [-3.82, 5.88, 26.36], [-7.34, -3.1, 52.79], [-15.83, 0.92, 53.6], [-11.9, 1.79, 50.56], [-5.8, 3.0, 51.37], [-12.34, -0.9, 51.09], [-11.54, -4.7, 51.54], [-15.47, 0.65, 49.16], [-7.82, 0.27, 49.13], [-9.21, 4.41, 48.91], [-9.79, 1.96, 48.79], [-5.8, 3.01, 46.74], [-11.34, 1.62, 46.74], [-11.22, -5.06, 46.74], [-12.4, -0.73, 46.74], [-9.86, 1.98, 44.63], [-9.11, 4.38, 44.49], [-8.0, 0.28, 44.49], [-15.39, 0.61, 44.35], [-11.33, 1.64, 42.24], [-5.8, 2.99, 42.25], [-12.33, -0.95, 42.24], [-11.29, -4.83, 42.24], [-15.4, 0.61, 40.13], [-8.0, 0.27, 39.99], [-9.11, 4.38, 40.0], [-9.85, 1.98, 39.86], [-5.8, 3.01, 37.75], [-11.34, 1.62, 37.75], [-11.22, -5.06, 37.75], [-12.4, -0.73, 37.75], [-9.86, 1.98, 35.64], [-9.11, 4.38, 35.5], [-8.0, 0.28, 35.5], [-15.39, 0.61, 35.37], [-11.33, 1.64, 33.25], [-5.8, 2.99, 33.26], [-12.33, -0.95, 33.25], [-11.29, -4.83, 33.25], [-15.4, 0.61, 31.16], [-8.02, 0.28, 31.04], [-9.11, 4.35, 31.03], [-9.88, 1.97, 30.86], [-10.8, -2.58, 29.33], [-11.32, 1.66, 28.69], [-11.41, -5.25, 28.66], [-12.57, -0.62, 28.56], [-10.07, 1.88, 26.41], [-11.97, -3.5, 26.94], [-2.91, 2.37, 52.79], [-9.19, -1.82, 53.6], [-5.25, -0.95, 50.56], [-16.87, 0.27, 51.37], [-7.91, 4.57, 51.09], [-7.11, 0.77, 51.54], [-8.83, -2.08, 49.16], [-3.39, 5.74, 49.13], [-2.57, 1.68, 48.91], [-3.15, -0.77, 48.79], [-16.87, 0.27, 46.74], [-4.7, -1.11, 46.74], [-6.79, 0.41, 46.74], [-7.97, 4.74, 46.74], [-3.22, -0.76, 44.63], [-2.47, 1.64, 44.49], [-3.57, 5.75, 44.49], [-8.75, -2.12, 44.35], [-4.69, -1.1, 42.24], [-16.88, 0.26, 42.25], [-7.9, 4.52, 42.24], [-6.87, 0.64, 42.24], [-8.75, -2.12, 40.13], [-3.57, 5.74, 39.99], [-2.46, 1.65, 40.0], [-3.21, -0.75, 39.86], [-16.87, 0.27, 37.75], [-4.7, -1.11, 37.75], [-6.79, 0.41, 37.75], [-7.97, 4.74, 37.75], [-3.22, -0.76, 35.64], [-2.47, 1.64, 35.5], [-3.57, 5.75, 35.5], [-8.75, -2.12, 35.37], [-4.69, -1.1, 33.25], [-16.88, 0.26, 33.26], [-7.9, 4.52, 33.25], [-6.87, 0.64, 33.25], [-8.76, -2.14, 31.13], [-3.49, 5.78, 30.93], [-2.34, 1.57, 30.86], [-3.24, -0.81, 30.91], [-5.65, 3.01, 28.71], [-4.7, -1.09, 28.74], [-6.8, 0.42, 28.84], [-7.93, 4.71, 28.83], [-3.25, -0.46, 26.74], [-8.98, 4.09, 26.64]], "largest_force_eV_per_A": 0.028}, "notes_on_the_results": {"warnings": ["KErTe₂'s bare levels, and so the dipole, are those of its partly filled plane, and may be far from a real surface's. So may the line-up, where the crystals hardly bond.", "Cu₂CdGeTe₄'s bare levels, and so the dipole, are those of its partly filled plane, and may be far from a real surface's. So may the line-up, where the crystals hardly bond.", "The joined cell has rearranged, moving an atom of K in KErTe₂ by 2.7 Å and an atom of Cu in Cu₂CdGeTe₄ by 3.9 Å, and another search could end elsewhere.", "The crystals have begun to react or mix, and the values include that. These atoms have lost at least half of their shortest bonds to their own crystal, and are bonded to the other: 1 K of KErTe₂ (from Te to Cd).", "Alone, the slab of Cu₂CdGeTe₄ has rearranged, moving an atom of Cu by 3.5 Å. Its bare levels are that slab's, and the work is measured against it."]}, "run_times": ["structure search with the learned potential PET-MAD and D3 (224 atoms): 673 s on 16 vCPUs (AMD EPYC).", "r²SCAN+rVV10 potentials and edges of a bulk crystal in our DFT code, 2 runs (4 to 8 atoms): 7 s each on 16 vCPUs (AMD EPYC).", "HSE06 band edges of a bulk crystal in our DFT code (4 atoms): 27 s on 16 vCPUs (AMD EPYC).", "HSE06 band edges of a bulk crystal in our DFT code (8 atoms): 37 s on 16 vCPUs (AMD EPYC).", "r²SCAN+rVV10 relaxation of a slab in our DFT code (224 atoms): 762 s on 60 vCPUs (Intel Xeon).", "r²SCAN+rVV10 single point of a slab in our DFT code (224 atoms): 526 s on 60 vCPUs (Intel Xeon).", "r²SCAN+rVV10 relaxation of a slab in our DFT code, 2 runs (80 to 144 atoms): 240 to 435 s each on 16 vCPUs (Intel Xeon).", "r²SCAN+rVV10 single point of a slab in our DFT code, 2 runs (80 to 144 atoms): 175 to 462 s each on 16 vCPUs (Intel Xeon).", "r²SCAN+rVV10 relaxation of a slab in our DFT code, with no result as it stopped with an error, 2 runs: 412 to 551 s each on 16 vCPUs (AMD EPYC, Intel Xeon)."]}